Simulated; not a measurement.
{"title": "Ordered monolayers of R–C≡CH (R = octyl) on bare TiN(100)", "method": "Plane-wave PAW DFT in VASP 6.6.1, at 0 K with no vibrations. rev-vdW-DF2 relaxed the structures, and r²SCAN+rVV10, optB88-vdW and BEEF-vdW are single points on those. The three vdW-DFs use VASP's recommended PAW datasets at 500 eV, and r²SCAN+rVV10 harder ones at 600 eV. The single points have real-space projectors, a dipole correction and on a metal a finer mesh of k-points than the relaxations. Smearing is Gaussian, of 0.15 eV on a metal and otherwise 0.03, and energies are extrapolated to none. At each density, rigid molecules with extended chains were packed from random starts, the learned potential PET-MAD-S with D3 relaxed and varied the best of those, and DFT relaxed the lowest few. The free molecule is the lowest of up to four conformers, with its chain extended.", "known_errors": "This kind of calculation missed our marks against measured monolayers, each of which was compared at its measured density, or else at the one with the lowest energy per molecule. For 33 layers the change of work function was off by 0.5 to 0.6 eV (69 to 87%, by the functional), mostly too negative, which is about as poor as guessing one value. Only 8 of those were measured from a clean face, and there rev-vdW-DF2 was off by 0.4 eV (56%). The tilts of 22 were off by 23° (109%), mostly too large. The thicknesses of 13 were off by 18%, and the densities of 18 by 19%, both mostly too small. The energies are unchecked. A second, harder search of 55 random layers found a packing over 0.1 eV lower for 3 of them, by up to 0.3 eV (16%). It moved their changes of work function, which depend strongly on the packing, by about 0.14 eV (12%) on average, and by up to 1.6 eV. Finer k-points moved 16 layers' energies by at most 0.02 eV (0.3% on average). The layer is a perfect crystal with at most three molecules in its cell, on a flat face. So small a cell can space the heads unevenly, which overstates a layer's crowding. A real layer has disordered chains, domains and pinholes, and may rebuild the face, as thiolates do on Cu, Ag and Au by binding adatoms. The search started from the stated form of the head, with acidic protons free to move, so another form may be lower. No barrier to forming the layer, or to its falling apart, was calculated. The energies leave out the entropy that a gas loses on binding, and any solvent, so they don't by themselves say which density forms. ", "face": {"name": "bare TiN(100)", "made": "The slab was cut from the bulk crystal, with 4 atomic layers. The lowest 2 are held at the bulk's places. It keeps the lattice constants of r²SCAN+rVV10, and was relaxed again in each layer's own cell."}, "molecule": {"formula": "C₁₀H₁₈", "smiles": "C#CCCCCCCCC", "R": "octyl"}, "equation": "R–C≡CH → RCC* + ½ H₂", "notation": "* marks what is on the face, and a negative energy is downhill from the clean face and the gas. A tilt is from the face's normal, and the thickness runs from the clean face's highest atom to each molecule's highest, both other than H, and is averaged over the cell's molecules. The change of work function is that of the vacuum level over the face, against that under the slab.", "layers": [{"molecules_per_nm²": 4.48, "area_per_molecule_Å²": 22.3, "molecules_in_the_cell": 2, "k_points": "4×10", "energy_of_the_equation_per_molecule_eV": {"rev-vdW-DF2": -0.91, "r²SCAN+rVV10": -1.1, "optB88-vdW": -1.29, "BEEF-vdW": -0.8}, "energy_per_area_in_rev-vdW-DF2_eV_per_nm²": -4.1, "change_of_work_function_eV": {"rev-vdW-DF2": 0.67, "r²SCAN+rVV10": 0.85, "optB88-vdW": 0.73, "BEEF-vdW": 0.83}, "work_function_of_the_clean_slab_eV": {"rev-vdW-DF2": 3.19, "r²SCAN+rVV10": 2.79, "optB88-vdW": 3.18, "BEEF-vdW": 3.14}, "tilt_of_each_tail_degrees": [38, 38], "thickness_Å": 11.3, "gauche_bonds_within_the_cell's_tails": 0, "each_molecule's_bonds_to_the_face_Å": ["C–Ti 2.07", "C–Ti 2.07"], "packings_relaxed_with_the_potential": 80, "DFT's_other_packings_above_it_eV_per_molecule": [0.04, 0.06]}, {"molecules_per_nm²": 3.74, "area_per_molecule_Å²": 26.8, "molecules_in_the_cell": 1, "k_points": "7×10", "energy_of_the_equation_per_molecule_eV": {"rev-vdW-DF2": -0.9, "r²SCAN+rVV10": -1.1, "optB88-vdW": -1.28, "BEEF-vdW": -0.78}, "energy_per_area_in_rev-vdW-DF2_eV_per_nm²": -3.4, "change_of_work_function_eV": {"rev-vdW-DF2": 0.7, "r²SCAN+rVV10": 0.87, "optB88-vdW": 0.75, "BEEF-vdW": 0.84}, "work_function_of_the_clean_slab_eV": {"rev-vdW-DF2": 3.2, "r²SCAN+rVV10": 2.79, "optB88-vdW": 3.2, "BEEF-vdW": 3.15}, "tilt_of_each_tail_degrees": [50], "thickness_Å": 9.8, "gauche_bonds_within_the_cell's_tails": 0, "each_molecule's_bonds_to_the_face_Å": ["C–Ti 2.07"], "packings_relaxed_with_the_potential": 56, "DFT's_other_packings_above_it_eV_per_molecule": [0.01, 0.06]}, {"molecules_per_nm²": 3.2, "area_per_molecule_Å²": 31.2, "molecules_in_the_cell": 2, "k_points": "5×6", "energy_of_the_equation_per_molecule_eV": {"rev-vdW-DF2": -0.87, "r²SCAN+rVV10": -1.07, "optB88-vdW": -1.23, "BEEF-vdW": -0.76}, "energy_per_area_in_rev-vdW-DF2_eV_per_nm²": -2.8, "change_of_work_function_eV": {"rev-vdW-DF2": 0.77, "r²SCAN+rVV10": 0.93, "optB88-vdW": 0.82, "BEEF-vdW": 0.9}, "work_function_of_the_clean_slab_eV": {"rev-vdW-DF2": 3.19, "r²SCAN+rVV10": 2.79, "optB88-vdW": 3.19, "BEEF-vdW": 3.15}, "tilt_of_each_tail_degrees": [58, 57], "thickness_Å": 8.8, "gauche_bonds_within_the_cell's_tails": 0, "each_molecule's_bonds_to_the_face_Å": ["C–Ti 2.08", "C–Ti 2.09"], "packings_relaxed_with_the_potential": 80, "DFT's_other_packings_above_it_eV_per_molecule": [0.0, 0.04]}], "between_the_densities": {"molecules_per_nm²_with_the_lowest_energy_per_molecule": {"rev-vdW-DF2": 4.48, "r²SCAN+rVV10": 3.74, "optB88-vdW": 4.48, "BEEF-vdW": 4.48}, "one_density_is_within_0.05_eV_of_the_lowest_in_every_method": true, "energy_of_each_added_molecule_eV": {"from 3.20 to 3.74 per nm²": {"rev-vdW-DF2": -1.1, "r²SCAN+rVV10": -1.2, "optB88-vdW": -1.5, "BEEF-vdW": -0.9}, "from 3.74 to 4.48 per nm²": {"rev-vdW-DF2": -1.0, "r²SCAN+rVV10": -1.1, "optB88-vdW": -1.4, "BEEF-vdW": -0.9}}, "note": "An added molecule's energy is a small difference between two layers, which magnifies their errors several times."}, "structure_of_one_layer": {"molecules_per_nm²": 4.48, "cell_Å": [[-0.0, 10.77, 0.0], [-4.142, -0.828, 0.0], [0.0, 0.0, 36.0]], "atoms_Å": ["Ti -0.41 2.07 1.00 held", "N -2.49 1.66 1.00 held", "Ti -2.49 1.66 3.11 held", "N -0.41 2.07 3.11 held", "Ti -0.41 2.07 5.23", "N -2.49 1.65 5.25", "Ti -2.50 1.66 7.50", "N -2.91 3.74 7.34", "Ti -2.90 3.73 1.00 held", "N -0.83 4.14 1.00 held", "Ti -0.83 4.14 3.11 held", "N -2.90 3.73 3.11 held", "Ti -2.90 3.70 5.23", "N -0.83 4.15 5.25", "Ti -0.83 4.13 7.25", "N -1.25 6.20 7.34", "Ti -3.73 7.87 1.00 held", "N -1.66 8.28 1.00 held", "Ti -1.66 8.28 3.11 held", "N -3.73 7.87 3.11 held", "Ti -3.73 7.88 5.23", "N -1.66 8.29 5.25", "Ti -1.66 8.28 7.49", "N -2.08 -0.42 7.35", "Ti -2.07 -0.41 1.00 held", "N 0.00 0.00 1.00 held", "Ti 0.00 0.00 3.11 held", "N -2.07 -0.41 3.11 held", "Ti -2.07 -0.41 5.25", "N -0.00 0.00 5.25", "Ti -0.00 -0.00 7.27", "N -0.41 2.07 7.32", "Ti -1.24 6.21 1.00 held", "N -3.31 5.80 1.00 held", "Ti -3.31 5.80 3.11 held", "N -1.24 6.21 3.11 held", "Ti -1.25 6.24 5.23", "N -3.32 5.79 5.25", "Ti -3.32 5.81 7.25", "N -3.72 7.87 7.32", "C -2.33 1.81 9.56", "C -1.92 2.01 10.70", "C -1.38 2.21 12.04", "C -1.38 3.67 12.53", "C -0.92 3.75 13.99", "C -0.82 5.16 14.56", "C -0.48 5.15 16.06", "C -0.32 6.55 16.67", "C 0.00 6.51 18.16", "C 0.17 7.91 18.77", "H -1.94 1.60 12.77", "H -0.34 1.83 12.05", "H -0.72 4.27 11.88", "H -2.39 4.10 12.43", "H 0.07 3.25 14.08", "H -1.61 3.15 14.61", "H -1.78 5.69 14.41", "H -0.05 5.73 14.01", "H -1.26 4.60 16.60", "H 0.46 4.58 16.21", "H 0.48 7.09 16.13", "H -1.25 7.13 16.50", "H -0.80 5.97 18.69", "H 0.92 5.93 18.32", "H 0.99 8.46 18.28", "H 0.40 7.86 19.85", "H -0.75 8.51 18.65", "C -1.39 -2.60 9.54", "C -0.83 -2.67 10.64", "C -0.14 -2.67 11.92", "C 0.00 -1.26 12.51", "C 0.62 -1.28 13.91", "C 0.71 0.10 14.56", "C 1.29 0.08 15.97", "C 1.34 1.46 16.63", "C 1.89 1.44 18.05", "C 1.93 2.83 18.70", "H -0.68 -3.32 12.64", "H 0.87 -3.11 11.79", "H 0.61 -0.65 11.82", "H -1.00 -0.79 12.55", "H 1.63 -1.73 13.87", "H 0.02 -1.94 14.56", "H -0.31 0.56 14.59", "H 1.32 0.77 13.92", "H 0.68 -0.60 16.60", "H 2.31 -0.35 15.94", "H 1.96 2.14 16.01", "H 0.32 1.90 16.63", "H 1.27 0.76 18.67", "H 2.90 1.00 18.04", "H 2.56 3.52 18.11", "H 2.34 2.79 19.72", "H 0.92 3.27 18.75"]}, "run_times": ["rev-vdW-DF2 relaxation of a molecule in VASP, with the learned potential PET-MAD-S choosing the steps (28 atoms): 249 s on 32 vCPUs (AMD EPYC).", "single points of a molecule in VASP, in rev-vdW-DF2, optB88-vdW, BEEF-vdW (28 atoms): 320 s on 32 vCPUs (AMD EPYC).", "single points of a molecule in VASP, in r²SCAN+rVV10 (28 atoms): 280 s on 32 vCPUs (AMD EPYC).", "rev-vdW-DF2 relaxation of a molecule in VASP, with the learned potential PET-MAD-S choosing the steps (2 atoms): 160 s on 8 vCPUs (AMD EPYC).", "single points of a molecule in VASP, in rev-vdW-DF2, optB88-vdW, BEEF-vdW (2 atoms): 206 s on 8 vCPUs (AMD EPYC).", "single points of a molecule in VASP, in r²SCAN+rVV10 (2 atoms): 183 s on 8 vCPUs (AMD EPYC).", "search over packings with the learned potential PET-MAD-S and D3, 2 runs (94 to 110 atoms): 265 to 450 s each on 32 vCPUs (Intel Xeon).", "rev-vdW-DF2 relaxation in VASP, with the learned potential PET-MAD-S choosing the steps, 11 runs (51 to 110 atoms): 1,120 to 5,395 s each on 32 vCPUs (AMD EPYC, Intel Xeon).", "rev-vdW-DF2 relaxation in VASP, with the learned potential PET-MAD-S choosing the steps, 5 runs (24 to 40 atoms): 1,590 to 2,972 s each on 16 vCPUs (AMD EPYC, Intel Xeon).", "single points in VASP, in rev-vdW-DF2, optB88-vdW, BEEF-vdW, 5 runs (51 to 110 atoms): 1,967 to 6,438 s each on 32 vCPUs (AMD EPYC, Intel Xeon).", "single points in VASP, in rev-vdW-DF2, optB88-vdW, BEEF-vdW, 3 runs (24 to 40 atoms): 2,056 to 4,457 s each on 16 vCPUs (AMD EPYC).", "single points in VASP, in r²SCAN+rVV10, 6 runs (24 to 110 atoms): 2,552 to 11,643 s each on 32 vCPUs (AMD EPYC, Intel Xeon).", "single points in VASP, in rev-vdW-DF2, with spin, 3 runs (51 to 110 atoms): 740 to 5,678 s each on 32 vCPUs (AMD EPYC).", "search over packings with the learned potential PET-MAD-S and D3 (51 atoms): 137 s on 16 vCPUs (Intel Xeon)."]}